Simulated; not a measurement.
{"formula": "Po2Se3", "space_group": "C2/m", "property": "plasma frequency and Fermi velocity", "method": {"name": "r²SCAN+rVV10", "program": "The DFT code and BoltzTraP2 26.3.1", "known_error": "In our tests on 28 metals, its plasma frequencies missed the measured ones by 13% in the median and were mostly too high, most of all in the magnets Fe and FeSn, at 1.7 and 2.6 times the measured."}, "notes": ["BoltzTraP2 interpolated the bands from 1564 irreducible k-points. The sums over the Fermi surface are at 300 K, without spin–orbit coupling. The plasma frequency is Drude's, unscreened. All electrons are taken to have one mean free path λ, which isn't calculated. Correlations that make electrons heavier are left out.", "The remaining notes are on the crystal's structure and ground state.", "Nearly all the compounds of Po from which the hull is built are copies of like elements' compounds, so a missing competing phase is likelier than usual."], "caution": "The crystal's structure or ground state is in some doubt; see the notes after the results.", "structure": {"cell": {"a": 13.832, "b": 4.44, "c": 9.736, "beta": 106.28}, "sites": [["Po", "4i", 0.1007, 0, 0.4486], ["Po", "4i", 0.2931, 0, 0.8522], ["Se", "4i", 0.1215, 0, 0.9648], ["Se", "4i", 0.3042, 0, 0.3501], ["Se", "4i", 0.4676, 0, 0.7419]], "relaxed_in": "r²SCAN+rVV10", "starting_structure": "a guess, made by putting other elements into another crystal's structure, with its cell estimated from like compounds, by learned potentials and a fit to DFT's volumes"}, "values": {"plasma_frequency_eV": 4.01, "rms_fermi_velocity_1e5_m_per_s": 7.9, "resistivity_times_mean_free_path_1e-16_ohm_m2": 26.2, "lowest_plasma_frequency_eV": 1.19, "highest_plasma_frequency_eV": 5.88, "resistivity_times_mean_free_path_along_best_axis_1e-16_ohm_m2": 13.2, "resistivity_times_mean_free_path_along_worst_axis_1e-16_ohm_m2": 216}, "ground_state": {"method": "r²SCAN+rVV10", "program": "dft", "energy_above_hull_meV_per_atom": 19, "magnetic_order": "none"}, "notes_on_the_results": {"notes": ["The plasma frequency is 5.88 eV along b, 3.50 at 16° from the normal to the ab plane and 1.19 at 16° from a, with a root mean square of 4.01. On their own k-mesh, these sums have 0.28 states per eV and atom at the Fermi level.", "The resistivity times λ is 13.2 × 10⁻¹⁶ Ω m² along b, 29.2 at 18° from the normal to the ab plane and 216 at 18° from a, with a harmonic mean of 26.2.", "The remaining notes are on the crystal's structure and ground state.", "The crystal's relaxation moved far from the starting structure.", "The crystal's strongest bonds, judged by their lengths, formed layers before its relaxation, and now form a three-dimensional network.", "The crystal lies 19 meV per atom above another structure of this formula, one built by analogy with a form of Bi₂Se₃, in space group Pnma."]}, "run_times": {"this_property": ["r²SCAN+rVV10 single point with band energies, 7 runs (10 atoms, 180 k-points): from 29 s (bands at 82 k-points) to 4.0 min (bands at 1,564 k-points) on 16 vCPUs (Intel Xeon), summing to 9.0 min.", "BoltzTraP2, band interpolation and Boltzmann transport, 4 runs (10 atoms, 4 bands): from 4 s (82 irreducible k-points) to 11 s (1,564 irreducible k-points) on 4 vCPUs (AMD EPYC), summing to 23 s.", "Together these used 2.4 vCPU-hours."]}}